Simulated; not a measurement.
{"formula": "Ca4P6N12S", "space_group": "I-43m", "property": "infrared spectrum", "method": {"name": "r²SCAN, from the harmonic vibrations at Γ and the Born charges", "program": "dft", "known_error": "In our tests of r²SCAN on 200 measured infrared and Raman lines of 41 crystals, half of the frequencies were within 1.6% and nine in ten within 7%, soft ones worst, but no intensity was compared with a measurement."}, "notes": ["By symmetry, the optical modes are 3A1 + 5E, seen in Raman spectra alone; 10T2, seen in both Raman and infrared spectra; and 2A2 + 7T1, seen in neither.", "Only a few kinds of bond are examined in naming a mode's motion, so it may also stretch others.", "The lines are at their harmonic, transverse frequencies. Stability away from Γ wasn't calculated. Intensities are areas, averaged over directions and for a mole of the formula as it's written. A relative one has the largest as 100, and is null where symmetry forbids the line. Only the main shares of the kinetic energy are given.", "The remaining notes are on the crystal's structure and ground state.", "The gap in r²SCAN is typically 20 to 30% too narrow, by our tests."], "structure": {"cell": {"a": 8.662}, "sites": [["Ca", "8c", 0.1802, 0.1802, 0.1802], ["P", "12d", 0.25, 0.5, 0], ["N", "24g", 0.1503, 0.1503, 0.4497], ["S", "2a", 0, 0, 0]], "relaxed_in": "r²SCAN", "starting_structure": "a guess, made by putting other elements into another crystal's structure, and relaxing or resizing it with learned potentials"}, "values": {"infrared_active_lines": 10, "strongest_line_cm-1": 1078, "its_intensity_km_per_mol": 18735, "total_intensity_km_per_mol": 31896, "highest_polar_longitudinal_frequency_cm-1": 1212, "lines": [{"frequency_cm-1": 84, "symmetry": "T1", "relative_intensity": null, "raman_active": false, "kinetic_energy": "Ca 54%, N 32%"}, {"frequency_cm-1": 102, "symmetry": "T2", "relative_intensity": 4, "raman_active": true, "kinetic_energy": "N 63%, Ca 28%"}, {"frequency_cm-1": 156, "symmetry": "T2", "relative_intensity": 0, "raman_active": true, "kinetic_energy": "Ca 42%, S 39%"}, {"frequency_cm-1": 197, "symmetry": "E", "relative_intensity": null, "raman_active": true, "kinetic_energy": "Ca 98%"}, {"frequency_cm-1": 199, "symmetry": "A1", "relative_intensity": null, "raman_active": true, "kinetic_energy": "Ca 78%, N 22%"}, {"frequency_cm-1": 251, "symmetry": "T2", "relative_intensity": 2, "raman_active": true, "kinetic_energy": "Ca 47%, N 35%"}, {"frequency_cm-1": 277, "symmetry": "T2", "relative_intensity": 5, "raman_active": true, "kinetic_energy": "S 49%, Ca 44%"}, {"frequency_cm-1": 277, "symmetry": "T1", "relative_intensity": null, "raman_active": false, "kinetic_energy": "N 39%, Ca 34%, P 27%"}, {"frequency_cm-1": 303, "symmetry": "A2", "relative_intensity": null, "raman_active": false, "kinetic_energy": "P 81%, N 19%"}, {"frequency_cm-1": 359, "symmetry": "A1", "relative_intensity": null, "raman_active": true, "kinetic_energy": "N 80%, Ca 20%"}, {"frequency_cm-1": 361, "symmetry": "T1", "relative_intensity": null, "raman_active": false, "kinetic_energy": "N 65%, P 29%"}, {"frequency_cm-1": 408, "symmetry": "E", "relative_intensity": null, "raman_active": true, "kinetic_energy": "N 85%"}, {"frequency_cm-1": 409, "symmetry": "T2", "relative_intensity": 0, "raman_active": true, "kinetic_energy": "N 88%"}, {"frequency_cm-1": 510, "symmetry": "T1", "relative_intensity": null, "raman_active": false, "kinetic_energy": "P 47%, N 47%"}, {"frequency_cm-1": 522, "symmetry": "T2", "relative_intensity": 29, "raman_active": true, "kinetic_energy": "N 60%, P 38%"}, {"frequency_cm-1": 554, "symmetry": "T2", "relative_intensity": 13, "raman_active": true, "kinetic_energy": "N 70%, P 27%"}, {"frequency_cm-1": 589, "symmetry": "A1", "relative_intensity": null, "raman_active": true, "kinetic_energy": "N 98%"}, {"frequency_cm-1": 614, "symmetry": "E", "relative_intensity": null, "raman_active": true, "kinetic_energy": "N 97%"}, {"frequency_cm-1": 644, "symmetry": "T1", "relative_intensity": null, "raman_active": false, "kinetic_energy": "P 54%, N 46%"}, {"frequency_cm-1": 660, "symmetry": "E", "relative_intensity": null, "raman_active": true, "kinetic_energy": "P 75%, N 25%"}, {"frequency_cm-1": 771, "symmetry": "T2", "relative_intensity": 14, "raman_active": true, "kinetic_energy": "P 78%, N 22%"}, {"frequency_cm-1": 818, "symmetry": "T2", "relative_intensity": 4, "raman_active": true, "kinetic_energy": "P 67%, N 33%", "motion": "stretches P–N"}, {"frequency_cm-1": 1023, "symmetry": "A2", "relative_intensity": null, "raman_active": false, "kinetic_energy": "N 81%, P 19%", "motion": "stretches P–N"}, {"frequency_cm-1": 1078, "symmetry": "T2", "relative_intensity": 100, "raman_active": true, "kinetic_energy": "N 84%, P 16%", "motion": "stretches P–N"}, {"frequency_cm-1": 1110, "symmetry": "T1", "relative_intensity": null, "raman_active": false, "kinetic_energy": "N 85%", "motion": "stretches P–N"}, {"frequency_cm-1": 1224, "symmetry": "E", "relative_intensity": null, "raman_active": true, "kinetic_energy": "N 91%", "motion": "stretches P–N"}, {"frequency_cm-1": 1243, "symmetry": "T1", "relative_intensity": null, "raman_active": false, "kinetic_energy": "N 86%", "motion": "stretches P–N"}]}, "ground_state": {"method": "r²SCAN", "program": "dft", "energy_above_hull_meV_per_atom": 1, "magnetic_order": "none"}, "notes_on_the_results": {"notes": ["The Born charges, as means over directions and each element's atoms, are 2.24 for Ca, 4.11 for P, −2.64 for N and −1.94 for S. A line's dipole needn't follow from the mean Born charges, since their principal values run from −4.17 to −1.73 for N. A flat surface's strongest phonon polariton, at which the permittivity is −1, lies at 1182 cm⁻¹."]}, "run_times": {"this_property": ["r²SCAN DFPT Γ-point phonons, permittivity and Born charges with their ground state (23 atoms, 3×3×3 k-mesh, further k-points of its own for the field's response): 29 s on 16 vCPUs (AMD EPYC)."]}}